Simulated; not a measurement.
{"series": "Ordered monolayers: R = pentafluorophenyl; bare Au(111); 3.43 molecules per nm²", "what_changes": "the head", "about": "These values are gathered from the members' own records, and the series may have further members that aren't given here. A pair of members is compared in the methods that have both. The methods disagree on it if two put it in opposite orders, each by more than any stated margin, and it's otherwise too close to tell if one is within that margin. Signs are counted likewise. A percentage is null where the mean size is within the margin. Agreement between methods doesn't show that they're right.", "quantities": [{"quantity": "the energy of the equation, per molecule, in eV", "methods_and_checks": ["Plane-wave PAW DFT in VASP 6.6.1, at 0 K with no vibrations. rev-vdW-DF2 relaxed the structures, and r²SCAN+rVV10, optB88-vdW and BEEF-vdW are single points on those. These calculations missed our marks against measured monolayers, as their changes of work function are off by 69 to 87%, mostly too negative, and their energies are unchecked. A second, harder search of 55 random layers found a packing over 0.1 eV lower for 3 of them, by up to 0.3 eV (16%). It moved their changes of work function, which depend strongly on the packing, by about 0.14 eV (12%) on average, and by up to 1.6 eV."], "members": [{"member": "R–COOH → RCOO* + ½ H₂", "rev-vdW-DF2": -0.14, "r²SCAN+rVV10": -0.31, "optB88-vdW": -0.35, "BEEF-vdW": 0.19}, {"member": "R–PO(OH)₂ → RPO₃H* + ½ H₂", "rev-vdW-DF2": -0.74, "r²SCAN+rVV10": -0.96, "optB88-vdW": -1.02, "BEEF-vdW": -0.32}, {"member": "R–SH → RS* + ½ H₂", "rev-vdW-DF2": -0.8, "r²SCAN+rVV10": -1.01, "optB88-vdW": -0.97, "BEEF-vdW": -0.37}], "agreement": {"margin": 0.1, "all methods": {"on_each_member's_sign": {"agree": 2, "disagree": 1}, "on_each_pair's_order": {"agree": 2, "disagree": 0, "too_close_to_tell": 1}}, "r²SCAN+rVV10 against rev-vdW-DF2": {"on_each_member's_sign": {"agree": 3, "disagree": 0}, "on_each_pair's_order": {"agree": 2, "disagree": 0, "too_close_to_tell": 1}, "mean_difference": -0.2, "mean_absolute_difference_as_percent_of_the_mean_size": 35.7, "mean_absolute_difference_in_changes_between_members_as_percent_of_their_mean_size": 7.6}, "optB88-vdW against rev-vdW-DF2": {"on_each_member's_sign": {"agree": 3, "disagree": 0}, "on_each_pair's_order": {"agree": 2, "disagree": 0, "too_close_to_tell": 1}, "mean_difference": -0.22, "mean_absolute_difference_as_percent_of_the_mean_size": 39.3, "mean_absolute_difference_in_changes_between_members_as_percent_of_their_mean_size": 16.7}, "BEEF-vdW against rev-vdW-DF2": {"on_each_member's_sign": {"agree": 2, "disagree": 1}, "on_each_pair's_order": {"agree": 2, "disagree": 0, "too_close_to_tell": 1}, "mean_difference": 0.393, "mean_absolute_difference_as_percent_of_the_mean_size": 70.2, "mean_absolute_difference_in_changes_between_members_as_percent_of_their_mean_size": 15.2}}}, {"quantity": "the change of work function, in eV", "methods_and_checks": ["Plane-wave PAW DFT in VASP 6.6.1, at 0 K with no vibrations. rev-vdW-DF2 relaxed the structures, and r²SCAN+rVV10, optB88-vdW and BEEF-vdW are single points on those. These calculations missed our marks against measured monolayers, as their changes of work function are off by 69 to 87%, mostly too negative, and their energies are unchecked. A second, harder search of 55 random layers found a packing over 0.1 eV lower for 3 of them, by up to 0.3 eV (16%). It moved their changes of work function, which depend strongly on the packing, by about 0.14 eV (12%) on average, and by up to 1.6 eV."], "members": [{"member": "R–COOH → RCOO* + ½ H₂", "rev-vdW-DF2": 0.83, "r²SCAN+rVV10": 0.92, "optB88-vdW": 0.89, "BEEF-vdW": 1.09}, {"member": "R–PO(OH)₂ → RPO₃H* + ½ H₂", "rev-vdW-DF2": 0.66, "r²SCAN+rVV10": 0.76, "optB88-vdW": 0.74, "BEEF-vdW": 0.92}, {"member": "R–SH → RS* + ½ H₂", "rev-vdW-DF2": 0.14, "r²SCAN+rVV10": 0.21, "optB88-vdW": 0.17, "BEEF-vdW": 0.38}], "agreement": {"margin": 0.3, "all methods": {"on_each_member's_sign": {"agree": 2, "disagree": 0, "too_close_to_tell": 1}, "on_each_pair's_order": {"agree": 2, "disagree": 0, "too_close_to_tell": 1}}, "r²SCAN+rVV10 against rev-vdW-DF2": {"on_each_member's_sign": {"agree": 2, "disagree": 0, "too_close_to_tell": 1}, "on_each_pair's_order": {"agree": 2, "disagree": 0, "too_close_to_tell": 1}, "mean_difference": 0.0867, "mean_absolute_difference_as_percent_of_the_mean_size": 16.0, "mean_absolute_difference_in_changes_between_members_as_percent_of_their_mean_size": 4.3}, "optB88-vdW against rev-vdW-DF2": {"on_each_member's_sign": {"agree": 2, "disagree": 0, "too_close_to_tell": 1}, "on_each_pair's_order": {"agree": 2, "disagree": 0, "too_close_to_tell": 1}, "mean_difference": 0.0567, "mean_absolute_difference_as_percent_of_the_mean_size": 10.4, "mean_absolute_difference_in_changes_between_members_as_percent_of_their_mean_size": 7.2}, "BEEF-vdW against rev-vdW-DF2": {"on_each_member's_sign": {"agree": 2, "disagree": 0, "too_close_to_tell": 1}, "on_each_pair's_order": {"agree": 2, "disagree": 0, "too_close_to_tell": 1}, "mean_difference": 0.253, "mean_absolute_difference_as_percent_of_the_mean_size": 46.6, "mean_absolute_difference_in_changes_between_members_as_percent_of_their_mean_size": 2.9}}}]}